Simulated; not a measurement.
{"formula": "OsNF3", "space_group": "Cmcm", "property": "Bader charges", "method": {"name": "r²SCAN+rVV10, with Bader's analysis of the density", "program": "our DFT code", "known_error": "In our tests on over 100 crystals, our DFT code's and VASP's mean charges of an element differed by 0.01 e in the median, and by about 0.3 e at most, in perchlorates, where our DFT code's match a calculation with all the electrons."}, "notes": ["Sites are numbered by element in the order of the structure's list, and are given only where an element's atoms differ by 0.05 e or more.", "A Bader charge is not an oxidation state: in a salt it's usually smaller, and in an alloy it also counts how the atoms share the space.", "Our own script averages the atoms' charges, and gives any maximum of the density on a bond between two like atoms of a non-metal or metalloid to those atoms.", "The values leave out spin–orbit coupling.", "The remaining notes are on the crystal's structure and ground state.", "r²SCAN+rVV10 can choose the wrong magnetic order, or give one to a crystal that really has none."], "caution": "The crystal's structure or ground state is in some doubt; see the notes after the results.", "values": {"mean_charges_e": {"Os": 2.53, "N": -0.71, "F": -0.61}, "charges_of_unlike_sites_e": {"F1": -0.67, "F2": -0.57}, "mean_basin_volumes_Å3": {"Os": 10.4, "N": 11.5, "F": 12.2}}, "structure": {"cell": {"a": 8.066, "b": 5.431, "c": 5.344}, "sites": [["Os", "4c", 0, 0.2126, 0.25], ["N", "4a", 0, 0, 0], ["F", "4b", 0, 0.5, 0], ["F", "8g", 0.2309, 0.2683, 0.25]], "relaxed_in": "r²SCAN+rVV10", "starting_structure": "a guess, made by putting other elements into another crystal's structure, and relaxing or resizing it with learned potentials"}, "ground_state": {"method": "r²SCAN+rVV10", "program": "our DFT code", "energy_above_hull_meV_per_atom": 21, "magnetic_order": "antiferromagnetic", "kind_of_order_is_decided_in_this_method": false}, "notes_on_the_results": {"notes": ["The remaining notes are on the crystal's structure and ground state.", "The magnetic order is undecided, since the lowest states are too close to rank with confidence.", "In its magnetic order, a distortion shifts atoms by up to 0.02 Å, which is averaged out in the structure that is given.", "In r²SCAN+rVV10, a gap as narrow as this crystal's is often half the real one, or less.", "Spin–orbit coupling takes the ground state's largest spin moment from 0.28 to 0.16 μB."]}, "run_times": {"this_property": ["Our DFT code, r²SCAN+rVV10 single point with Bader charges (20 atoms, 360 k-points, spin-polarised): 39 s on 16 vCPUs (AMD EPYC)."]}}